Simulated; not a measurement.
{"property": "local vibrational modes of a defect", "host": "diamond", "formula": "C", "defect": "an interstitial C paired with an interstitial C", "symbol": "C_i–C_i", "charge": "+1", "space_group_of_the_host": "Fd-3m", "series": ["Local modes of an interstitial C paired with another defect, in diamond", "Local modes of C_i–C_i in diamond, by charge", "Local modes of C_i–C_i(+1) across hosts"], "method": "Every value is calculated by DFT, and not measured, in the plane-wave PAW program VASP 6.6.1, and is in the meta-GGA r²SCAN unless it's under another method's name. The cell has 96 sites, on the lattice of r²SCAN in our DFT code, with one mean-value k-point, a cutoff of 500 eV and the PAW file C_GW_new. Its charge has a uniform background, and its forces no correction for that. Each run began with a rough one in PBEsol, from neutral atoms, whose mismatch in charge can set off a BRMIX warning there. The form and spin that it starts from were the lowest at this charge in HSE06, in a search of many sites, shapes and spins in our DFT code, on an earlier build, in which this charge is stable for some Fermi levels. That leaves out states whose carrier spreads into the host's bands. Such a search misses a lower form in about 4% of cases. r²SCAN relaxed that start, and moved each light atom (C#2 and C#1) by ±0.02 Å along three axes. The other force constants began as the perfect supercell's in r²SCAN, with guessed springs for new bonds. Those that a local mode needs were then calculated, by further moves along it, until at least 95% of it lay along calculated moves. That analysis is by our own code. To compare methods, the screened hybrid HSE06 and the GGAs PBEsol and RPBE were each set to relax the defect in that cell, and to move it there along the highest of those modes, up to three (only the highest of a degenerate set), allowing for a small change in their shape. As a check, r²SCAN did the same in a larger cell, of 216 sites. All keep that one lattice. Each method's own would change its values. There is no dispersion term, spin–orbit coupling, temperature or zero-point expansion of the lattice.", "lab_check": "For modes of heavier atoms, r²SCAN passed a check against 45 measured lines in semiconductors, with none in an oxide. It found no mode for one. Its harmonic values of the rest were 2.0% off on average and 9% at worst, and its changes between defects in one host were 8% off, with the right sign in 269 of the 270 that were over 3%. HSE06 was about 2% off, and PBEsol and RPBE 3 to 4% too low. Over both H and heavier atoms, 45 isotope shifts were 4.6% off. Most of the measured lines were read in abstracts, reviews and tables, and no mode in a gap of the host's bands was among them.", "known_error": "In 95 defects in oxides, nitrides and other crystals with wide gaps, a cell of about twice this size changed local modes by 0.5% on average and 2.6% at most, but for one that relaxed otherwise. A 2×2×2 k-mesh changed those of about 120 defects by 0.2% on average and 3% at most. Harder PAW files at 950 eV changed 115 defects' modes by 0.5% on average and 7% at most. Moving every atom changed three defects' by at most 0.2%. A mode near a band's edge can count as local in one cell and not in another, and one can be missed if it's weakly localised, above all in a gap, or if it lies mostly on a displaced neighbour. Under 1,000 cm⁻¹ HSE06's values, which come from its forces, are now and then rough. ", "definitions": "A local mode here lies outside the perfect crystal's phonon bands (over 1% above their top, or in a gap and 2.5% clear of them), and has at least 30% of its kinetic energy on the light atoms and their neighbours. The defect's other atoms may have modes of their own, which are given apart, and only where they were calculated and lie over 2% above the bands. The point group is that of the atoms within about 3 Å of the defect, to 0.05 Å. Modes that it makes degenerate are given as one, at their mean, since the cell's shape and its k-points can split them, and can lower the point group too. Wavenumbers are harmonic unless they're called anharmonic, and are for each element's commonest isotope. Whether a mode shows in infrared absorption or Raman scattering isn't calculated. A light atom's force constants and own wavenumbers are with every other atom held, along its three principal axes, and aren't lines of a spectrum. Its quartiles are those of the wavenumbers among which its kinetic energy along that axis is shared once all atoms move. Inside the host's bands these are rough, since they rest mostly on the perfect crystal's force constants, and are no sharp lines. A small v is a vacancy.", "notes": ["In the search this charge was not stable in r²SCAN, so it may not occur in equilibrium.", "The calculated moves show that the defect has a further mode above the host's bands. It has no value here, as it lies mostly on other atoms, or wasn't calculated in full."], "structure_in_r²SCAN": {"shape": "One C lies 0.97 Å from a 4-fold site of C, with 3 C at 1.33 to 1.35 Å. One C lies 0.97 Å from a 4-fold site of C, with 3 C at 1.33 to 1.35 Å. Those two atoms are 1.35 Å apart. Of the host's other atoms, these have drawn apart: C–C from 1.54 to 2.40 Å and C–C from 1.54 to 2.40 Å.", "point_group": "C2h", "atoms_Å": {"C#1": "0.000 0.000 0.000", "C#2": "-0.001 0.952 -0.955", "C#3": "-0.724 0.673 -2.031", "C#4": "0.724 0.279 1.076", "C#5": "0.724 2.030 -0.677", "C#6": "-0.724 -1.077 -0.278"}, "largest_force_left_eV/Å": 0.007}, "electrons_in_r²SCAN": {"net_spin_μB": 1, "moments_in_the_atoms'_spheres_μB": {"C#1": 0.22, "C#2": 0.22}, "least_gap_within_one_spin_at_the_k_point_eV": 0.83, "energies_of_other_net_spins_above_it_unrelaxed_eV": {"3 μB": 3.59}}, "top_of_the_host's_phonon_bands_in_r²SCAN": "1349 cm⁻¹, from the force constants of a perfect cell of 216 sites.", "local_modes": [{"r²SCAN_wavenumber_cm⁻¹": 1975, "degeneracy": 1, "lies": "46% above the host's phonon bands", "motion": "It's shared by C#1 and C#2.", "shares_of_its_kinetic_energy": {"C#1": 0.31, "C#2": 0.31, "C#4": 0.09, "C#3": 0.09, "C#5": 0.09, "C#6": 0.09}, "moves_for_a_longest_of_1": {"C#1": "-0.62 -0.54 -0.57", "C#2": "0.62 0.54 0.57", "C#3": "-0.32 -0.11 -0.42", "C#4": "0.33 0.11 0.42", "C#5": "-0.31 -0.41 -0.11", "C#6": "0.32 0.41 0.11"}, "changes_of_bonds_with_those_moves": {"C#2–C#3": 1.45, "C#2–C#5": -1.42, "C#1–C#4": 1.45, "C#1–C#6": -1.43}, "direction_of_C#1's_move": "3° from a ⟨111⟩ direction", "isotopes_in_r²SCAN": [{"change": "¹³C in place of ¹²C at C#2 and C#1", "wavenumber_cm⁻¹": 1928, "shift_cm⁻¹": -47.8}], "by_method_cm⁻¹": {"r²SCAN": 1975, "HSE06": 1988, "PBEsol": 1936, "RPBE": 1945, "r²SCAN in the larger cell": 1972}, "methods'_range_as_%_of_their_mean": 2.7}, {"r²SCAN_wavenumber_cm⁻¹": 1968, "degeneracy": 1, "lies": "46% above the host's phonon bands", "motion": "It's shared by C#1 and C#2.", "shares_of_its_kinetic_energy": {"C#2": 0.28, "C#1": 0.28, "C#3": 0.11, "C#4": 0.11, "C#5": 0.1, "C#6": 0.1}, "moves_for_a_longest_of_1": {"C#1": "0.63 0.54 0.55", "C#2": "0.64 0.54 0.55", "C#3": "-0.36 -0.06 -0.50", "C#4": "-0.36 -0.06 -0.50", "C#5": "-0.36 -0.49 -0.06", "C#6": "-0.36 -0.49 -0.06"}, "changes_of_bonds_with_those_moves": {"C#2–C#3": 1.52, "C#2–C#5": -1.51, "C#1–C#4": -1.52, "C#1–C#6": 1.51}, "direction_of_C#2's_move": "4° from a ⟨111⟩ direction", "isotopes_in_r²SCAN": [{"change": "¹³C in place of ¹²C at C#2 and C#1", "wavenumber_cm⁻¹": 1925, "shift_cm⁻¹": -42.5}], "by_method_cm⁻¹": {"r²SCAN": 1968, "HSE06": 1980, "PBEsol": 1931, "RPBE": 1941, "r²SCAN in the larger cell": 1964}, "methods'_range_as_%_of_their_mean": 2.5}, {"r²SCAN_wavenumber_cm⁻¹": 1778, "degeneracy": 1, "lies": "32% above the host's phonon bands", "motion": "It's shared by C#1 and C#2.", "shares_of_its_kinetic_energy": {"C#1": 0.36, "C#2": 0.36, "C#5": 0.07, "C#6": 0.07, "C#3": 0.06, "C#4": 0.06}, "moves_for_a_longest_of_1": {"C#1": "-0.01 -0.71 0.70", "C#2": "0.01 0.71 -0.70", "C#3": "0.26 0.01 0.31", "C#4": "-0.26 -0.01 -0.31", "C#5": "-0.28 -0.33 -0.01", "C#6": "0.28 0.33 0.01"}, "changes_of_bonds_with_those_moves": {"C#2–C#3": -0.81, "C#2–C#5": -0.85, "C#1–C#2": 2.0, "C#1–C#4": -0.81, "C#1–C#6": -0.85}, "direction_of_C#2's_move": "1° from a ⟨110⟩ direction", "isotopes_in_r²SCAN": [{"change": "¹³C in place of ¹²C at C#2 and C#1", "wavenumber_cm⁻¹": 1729, "shift_cm⁻¹": -49.1}], "by_method_cm⁻¹": {"r²SCAN": 1778, "HSE06": 1807, "PBEsol": 1736, "RPBE": 1745, "r²SCAN in the larger cell": 1771}, "methods'_range_as_%_of_their_mean": 4.0}, {"r²SCAN_wavenumber_cm⁻¹": 1591, "degeneracy": 1, "lies": "18% above the host's phonon bands", "shares_of_its_kinetic_energy": {"C#5": 0.19, "C#6": 0.19, "C#3": 0.19, "C#4": 0.19, "C#1": 0.09, "C#2": 0.09}, "moves_for_a_longest_of_1": {"C#1": "0.00 -0.49 0.48", "C#2": "0.00 -0.49 0.48", "C#3": "-0.59 -0.01 -0.80", "C#4": "-0.59 -0.01 -0.80", "C#5": "0.59 0.80 0.01", "C#6": "0.59 0.80 0.01"}, "changes_of_bonds_with_those_moves": {"C#2–C#3": 1.26, "C#2–C#5": 1.27, "C#1–C#4": -1.26, "C#1–C#6": -1.27}, "isotopes_in_r²SCAN": [{"change": "¹³C in place of ¹²C at C#2 and C#1", "wavenumber_cm⁻¹": 1580, "shift_cm⁻¹": -10.7}]}, {"r²SCAN_wavenumber_cm⁻¹": 1407, "degeneracy": 1, "lies": "4% above the host's phonon bands", "shares_of_its_kinetic_energy": {"C#3": 0.12, "C#4": 0.12, "C#6": 0.12, "C#5": 0.12, "C#1": 0.1, "C#2": 0.1}, "moves_for_a_longest_of_1": {"C#1": "0.00 -0.63 0.63", "C#2": "0.00 0.63 -0.63", "C#3": "-0.61 0.16 -0.78", "C#4": "0.60 -0.16 0.78", "C#5": "0.59 0.78 -0.16", "C#6": "-0.60 -0.78 0.15"}, "changes_of_bonds_with_those_moves": {"C#2–C#3": 0.55, "C#2–C#5": 0.55, "C#1–C#2": 1.78, "C#1–C#4": 0.55, "C#1–C#6": 0.55}, "isotopes_in_r²SCAN": [{"change": "¹³C in place of ¹²C at C#2 and C#1", "wavenumber_cm⁻¹": 1395, "shift_cm⁻¹": -11.8}]}], "light_atoms_in_r²SCAN": [{"atom": "C#2", "neighbours_Å": {"C#3": 1.327, "C#5": 1.328, "C#1": 1.349}, "principal_axes": [{"axis": "0.64 0.54 0.55", "force_constant_eV/Å²": 115.2, "own_wavenumber_cm⁻¹": 1616, "quartiles_cm⁻¹": [890, 1970, 1980]}, {"axis": "0.01 0.71 -0.70", "force_constant_eV/Å²": 81.1, "own_wavenumber_cm⁻¹": 1356, "quartiles_cm⁻¹": [700, 1410, 1780]}, {"axis": "0.77 -0.45 -0.45", "force_constant_eV/Å²": 18.8, "own_wavenumber_cm⁻¹": 652, "quartiles_cm⁻¹": [470, 610, 740]}]}, {"atom": "C#1", "neighbours_Å": {"C#4": 1.327, "C#6": 1.328, "C#2": 1.349}, "principal_axes": [{"axis": "0.64 0.54 0.55", "force_constant_eV/Å²": 115.2, "own_wavenumber_cm⁻¹": 1616, "quartiles_cm⁻¹": [890, 1970, 1980]}, {"axis": "0.01 0.71 -0.70", "force_constant_eV/Å²": 81.1, "own_wavenumber_cm⁻¹": 1356, "quartiles_cm⁻¹": [700, 1410, 1780]}, {"axis": "0.77 -0.45 -0.45", "force_constant_eV/Å²": 18.8, "own_wavenumber_cm⁻¹": 652, "quartiles_cm⁻¹": [470, 610, 740]}]}], "bonds_by_method_Å": {"mean from C#2 to C#3, C#5 and C#1": {"r²SCAN": 1.334, "HSE06": 1.336, "PBEsol": 1.339, "RPBE": 1.339, "r²SCAN in the larger cell": 1.337}, "mean from C#1 to C#4, C#6 and C#2": {"r²SCAN": 1.334, "HSE06": 1.336, "PBEsol": 1.339, "RPBE": 1.339, "r²SCAN in the larger cell": 1.337}}, "host_crystal": {"primitive_cell_Å": ["0.0000 1.7799 -1.7799", "-1.7799 -1.7799 0.0000", "0.0000 1.7799 1.7799"], "supercell_matrices": {"96 sites": [[2, 4, 4], [0, 4, 1], [-2, 0, 3]]}}, "run_times": ["r²SCAN relaxation, force constants and local modes, in VASP, in the small cell (98 atoms): 4,365 s on 16 vCPUs (AMD EPYC).", "HSE06 relaxation and displacements, in VASP, in the small cell (98 atoms): 1,757 s on 32 vCPUs (Intel Xeon).", "PBEsol relaxation and displacements, in VASP, in the small cell (98 atoms): 403 s on 16 vCPUs (AMD EPYC).", "RPBE relaxation and displacements, in VASP, in the small cell (98 atoms): 588 s on 16 vCPUs (AMD EPYC).", "r²SCAN relaxation and displacements, in VASP, in the main cell (218 atoms): 3,301 s on 16 vCPUs (Intel Xeon).", "r²SCAN single point at another spin, in VASP, in the small cell (98 atoms): 80 s on 16 vCPUs (Intel Xeon)."]}